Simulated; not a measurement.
{"material": "amorphous Sb₁₈Si₁₇Se₃₃.₁S₃₁.₉", "family": "chalcogenide glasses", "design": {"Ge": 0, "As": 0, "Sb": 18, "Si": 17, "Ga": 0, "chalcogens": {"Se": 51, "S": 49}}, "nominal_atomic_percent": {"Sb": 18, "Si": 17, "Se": 33.15, "S": 31.85}, "method": "One small cell of this glass. Two learned potentials were used, both NEPs fitted to r²SCAN-D3. The second is the first, fitted further with 1,739 structures of Sb with S, Se or Te. The second quenched this cell from the melt, at the density of its own larger glasses. The first's quench, which is also among the runs, only gave the glass's own record its density. r²SCAN-D3 in the DFT code relaxed the atoms without spin, with the volume held, and HSE06 was run on the result. A gap lies between a cell's highest filled and lowest empty levels at Γ. The gap without tail states leaves about four orbitals per hundred atoms out of each band. The formation energy is from the elements' crystals, with no correction. The quench is many orders of magnitude faster than any real melt's, and the glass has no hydrogen or pores, so a deposited film may be denser or lighter. This composition may crystallise or unmix when it is really melted. The potentials' structures are approximate, which can leave the gaps a little too narrow, and the second's haven't been compared with measurements. No glass with Sb and without Ge was compared with measurements.", "check_against_measurements": "None of these values has been checked against measurements.", "atoms_in_the_cell": {"S": 25, "Sb": 14, "Se": 26, "Si": 14}, "shows_crystalline_order": false, "formation_energy_ev_per_atom": -0.392, "r2scan_gap_ev": null, "r2scan_gap_without_tail_states_ev": 2.29, "hse06_gap_ev": null, "hse06_gap_without_tail_states_ev": 2.843, "relaxation": {"converged": true, "largest_force_left_ev_per_angstrom": 0.03}, "structure_from_the_learned_potential": {"cubic_cell_side_angstrom": 13.475, "positions_angstrom": {"S": [[0.854, 0.5, 12.771], [9.36, 7.873, 5.808], [9.671, 13.078, 7.221], [1.282, 12.556, 9.738], [10.889, 7.924, 13.177], [1.872, 6.47, 4.27], [0.966, 7.89, 12.589], [11.512, 10.76, 1.794], [2.929, 9.082, 2.066], [6.944, 2.68, 10.637], [5.753, 11.344, 2.683], [7.092, 10.863, 6.606], [12.62, 7.558, 9.996], [3.82, 3.702, 7.272], [4.849, 7.855, 11.69], [7.694, 3.773, 1.736], [7.373, 3.758, 7.45], [4.466, 8.895, 4.91], [12.397, 3.932, 11.846], [5.742, 0.395, 5.292], [12.18, 10.579, 11.866], [12.124, 7.831, 3.554], [11.812, 3.031, 1.823], [4.72, 1.24, 2.301], [10.118, 2.501, 9.074]], "Sb": [[10.948, 12.324, 9.189], [13.059, 1.743, 4.815], [2.407, 0.303, 7.938], [2.274, 1.497, 2.049], [4.288, 9.993, 10.566], [11.489, 0.697, 1.119], [12.245, 11.061, 5.744], [2.847, 5.951, 7.573], [9.167, 11.149, 2.422], [10.53, 4.097, 0.009], [1.896, 2.587, 11.846], [11.476, 4.489, 9.651], [7.632, 1.472, 0.741], [7.916, 6.25, 4.68]], "Se": [[2.332, 5.556, 10.143], [5.787, 8.585, 0.094], [3.027, 11.029, 12.602], [1.012, 9.694, 5.63], [10.092, 4.9, 4.295], [11.809, 10.153, 8.105], [2.251, 9.049, 9.202], [4.719, 5.883, 2.755], [6.802, 4.928, 0.011], [2.004, 2.543, 4.44], [9.264, 0.369, 2.618], [3.551, 11.531, 7.213], [9.183, 5.532, 10.313], [8.731, 10.942, 13.366], [6.284, 13.36, 8.747], [13.02, 13.259, 3.15], [8.13, 7.535, 2.412], [3.96, 1.0, 11.302], [0.04, 13.373, 6.717], [2.702, 3.611, 0.588], [12.672, 6.511, 6.632], [9.574, 1.837, 12.517], [5.315, 6.711, 7.82], [8.817, 11.071, 9.968], [5.389, 4.23, 10.502], [2.713, 12.133, 3.856]], "Si": [[4.027, 10.333, 3.387], [8.354, 3.634, 9.36], [5.594, 12.362, 6.817], [10.817, 10.053, 13.4], [5.552, 4.488, 8.244], [11.028, 6.81, 5.079], [2.316, 12.927, 11.574], [3.497, 7.636, 3.504], [0.23, 7.701, 4.974], [8.041, 12.047, 8.098], [6.305, 6.724, 1.341], [4.78, 13.037, 3.567], [12.496, 8.461, 11.92], [1.238, 7.498, 10.506]]}}, "structure_relaxed_by_dft": {"cubic_cell_side_angstrom": 13.475, "positions_angstrom": {"S": [[0.952, 0.219, 12.495], [9.099, 7.972, 5.997], [10.152, 13.163, 7.038], [1.205, 12.53, 9.209], [10.855, 7.985, 0.026], [1.54, 6.452, 4.077], [0.874, 7.748, 12.661], [12.137, 10.764, 1.928], [2.674, 8.953, 1.753], [7.05, 2.871, 10.628], [5.5, 11.215, 2.294], [7.368, 11.262, 6.004], [12.312, 7.463, 10.196], [4.199, 3.624, 7.69], [4.26, 7.419, 11.943], [7.876, 3.299, 1.902], [7.56, 4.475, 7.64], [4.249, 8.869, 4.594], [12.347, 3.252, 11.891], [5.564, 0.539, 4.459], [12.185, 10.547, 12.02], [11.72, 7.79, 3.629], [11.555, 3.046, 2.307], [4.337, 0.966, 1.348], [10.124, 2.535, 8.89]], "Sb": [[10.928, 12.112, 9.173], [0.25, 3.298, 4.981], [2.948, 0.39, 8.074], [2.024, 1.78, 1.779], [4.082, 9.437, 10.482], [12.113, 0.683, 2.302], [12.342, 11.263, 5.914], [2.528, 5.405, 7.655], [10.454, 10.493, 3.725], [9.932, 3.361, 0.469], [1.199, 2.488, 11.465], [11.697, 4.274, 9.731], [8.355, 13.166, 1.175], [7.63, 6.32, 4.854]], "Se": [[2.0, 5.374, 10.261], [5.931, 8.152, 13.279], [2.829, 10.911, 12.271], [0.906, 9.726, 5.353], [9.779, 4.846, 4.691], [11.573, 9.901, 7.956], [1.873, 8.906, 9.19], [4.393, 5.744, 2.541], [6.743, 4.451, 0.353], [2.648, 2.979, 3.987], [9.785, 13.223, 3.403], [4.014, 11.653, 7.047], [9.558, 5.539, 10.545], [8.784, 10.756, 0.254], [6.734, 0.725, 7.622], [13.054, 0.802, 4.722], [7.895, 7.488, 2.508], [4.055, 0.527, 10.444], [0.789, 3.032, 7.463], [2.241, 3.676, 0.064], [12.544, 6.617, 6.645], [10.032, 0.862, 13.102], [4.86, 7.001, 7.928], [8.448, 11.509, 9.613], [5.859, 4.772, 10.743], [2.499, 12.112, 3.545]], "Si": [[3.738, 10.269, 3.041], [8.552, 3.829, 9.457], [5.797, 12.724, 6.158], [10.965, 10.133, 0.264], [5.657, 4.994, 8.452], [10.713, 6.79, 5.292], [2.257, 12.75, 11.079], [3.208, 7.562, 3.267], [0.019, 7.745, 4.883], [8.211, 12.471, 7.573], [6.213, 6.488, 1.365], [4.491, 13.019, 2.903], [12.4, 8.399, 12.107], [0.969, 7.361, 10.562]]}}, "notes_on_the_results": {"why_null": "Values of r2scan_gap_ev and hse06_gap_ev that aren't known to be sound are left out."}, "run_times": ["the first learned potential's quench at 0.5 K/ps in LAMMPS, 4 melts to a run, 4 runs (399 to 401 atoms): 5,213 to 8,004 s each on 4 vCPUs (AMD EPYC).", "the second learned potential's quench at 0.5 K/ps in LAMMPS, 16 melts to a run: 7,479 s on 16 vCPUs (AMD EPYC).", "the second learned potential's quench of small cells in LAMMPS, 6 cells to a run: 116 s on 8 vCPUs (AMD EPYC).", "r²SCAN-D3 relaxation of the atoms in the DFT code, 6 cells to a run: 1,252 s on 16 vCPUs (Intel Xeon).", "HSE06 single point, 6 cells to a run: 155 s on 16 vCPUs (Intel Xeon).", "r²SCAN-D3 single point, 6 cells to a run: 57 s on 16 vCPUs (Intel Xeon)."]}